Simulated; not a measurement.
{"material": "Pm-3m LaAlO₃(100) on C2/c BiVO₄(010)", "family": "junctions of semiconductors and insulators", "design": {"substrate": "BiVO4", "film": "LaAlO3 Pm-3m", "fit": 1}, "method": "One abrupt interface between two stoichiometric slabs in vacuum, at 0 K, with the film strained to the substrate. Indices are on the axes of each space group's standard setting. Each crystal was relaxed beforehand in r²SCAN+rVV10 in VASP. The learned potential PET-MAD ranked its faces and endings, and with D3 chose the arrangement, and but for magnetic metals and some other magnets set the film's thinning and inner displacements and each slab's far face, which DFT holds as they are. r²SCAN+rVV10 in our DFT code (PAW, 480 eV, dipole correction) relaxed up to 6 Å on each side of the interface, and the same atoms of each slab alone, for up to three pairs of endings. The values are those of the pair with the highest work of separation less the cost of its two cuts, which is the potential's less what the bare slabs gain in DFT. Band edges are those of the unstrained bulk crystals in HSE06, plus any spin–orbit shift from r²SCAN in VASP, lined up by the atoms' potentials in each slab's middle, and followed to the interface along any field there.", "check_against_measurements": {"summary": "The valence offsets were compared with published measurements on 103 pairs, whatever face was measured, and the conduction offsets on 40, many of them derived from measured gaps. They were 0.91 and 0.93 eV off (root mean square). Half of the valence offsets were within 0.38 eV, but 19 missed by over 1 eV, and the worst by 3.9 eV. Sorted afterwards, those with a face that is said to be made neutral by a partly filled plane, or with a warning of a field, did no better than predicting no change, and those with a gap of over 6 eV were about 1.2 eV off. The work and the dipole are unchecked. About a fifth of the library was added after this comparison: most of its magnets, ordered alloys and semimetals, every crystal of over 24 atoms, and those with Pr, Nd or a noble gas.", "properties": {"valence offset": {"bar": "missed, with a mean error in a change of 0.92 eV, against a bar of 0.35 and 1.76 for predicting no change", "least_change_taken_as_resolved": "0.95 eV"}, "conduction offset": {"bar": "missed, with a mean error in a change of 0.70 eV, against a bar of 0.35 and 1.42 for predicting no change", "least_change_taken_as_resolved": "0.95 eV"}}}, "warnings": ["Nothing tests how far the two crystals would react in time, or whether this interface could be grown. Other faces, endings or oxygen contents can give very different values."], "caution": "Some of these results are doubtful; see the notes after them.", "substrate": {"formula": "BiVO4", "space_group": "C2/c", "lattice_lengths_A": [7.231, 11.564, 5.11], "face": "(010)", "cells_in_the_ending": 1, "outer_planes_before_relaxing": "O₂, BiV at 0.9 Å, O₂ at 1.8 Å, O₂ at 2.9 Å", "on_the_relaxed_bare_face": "each element's outermost atom lies at a depth of 0.0 Å for O, 1.0 Å for V and 1.0 Å for Bi", "hse06_gap_eV": 3.14, "r2scan_rvv10_gap_without_spin_orbit_coupling_eV": 2.34, "spin_orbit_coupling_included": true, "bare_ionisation_energy_eV": 7.92, "bare_electron_affinity_eV": 4.78}, "film": {"formula": "LaAlO3", "space_group": "Pm-3m", "lattice_lengths_A": [3.775, 3.775, 3.775], "face": "(100)", "cells_in_the_ending": 4, "outer_planes_before_relaxing": "O, La₄O₄ at 1.9 Å", "on_the_relaxed_bare_face": "each element's outermost atom lies at a depth of 0.0 Å for O, 1.3 Å for La and 3.5 Å for Al", "note": "The lattice lengths are the unstrained crystal's, and the bare levels the strained film's.", "hse06_gap_eV": 4.87, "r2scan_rvv10_gap_without_spin_orbit_coupling_eV": 4.0, "spin_orbit_coupling_included": true, "bare_ionisation_energy_eV": 6.33, "bare_electron_affinity_eV": 1.46}, "fit": "4 cells of LaAlO₃(100) on 2 of BiVO₄(010), with [001] along [100], in 52.3 Å² and 196 atoms; the film is strained by −4.1% and −4.3% in the plane and +3.5% along its normal", "values": {"valence_offset_eV": 0.17, "conduction_offset_eV": 1.9, "work_of_separation_J_per_m2": 1.66, "shortest_distance_across_A": 2.1, "interface_dipole_eV": -1.42, "alignment": "staggered (type II), with the lower conduction edge in BiVO₄ and the higher valence edge in LaAlO₃"}, "standard_errors": {}, "definitions": {"valence_offset_eV": "The film's valence edge less the substrate's.", "conduction_offset_eV": "The film's conduction edge less the substrate's.", "work_of_separation_J_per_m2": "The energy to part the interface into two relaxed slabs, with the film still strained.", "shortest_distance_across_A": "The shortest distance between an atom of the substrate and one of the film.", "interface_dipole_eV": "How far joining raises the film's levels against the substrate's, from where a common vacuum level puts them."}, "search": ["the learned potential PET-MAD, with D3's dispersion, relaxed 96 placings of 6 pairs of endings, and has a work of separation of 1.77 J/m² for this one", "BiVO₄ ends, before relaxing and in one cell of its face, in O₂, BiV at 0.9 Å, O₂ at 1.8 Å, O₂ at 2.9 Å", "LaAlO₃(100) is made neutral by a partly filled outer plane, and ends, before relaxing and in 4 cells of its face, in O, La₄O₄ at 1.9 Å"], "other_endings": ["in the same DFT with BiVO₄ ending in another arrangement of the same planes, which ranks 0.00 J/m² behind: valence offset +0.17 eV, conduction offset +1.90 eV, dipole −1.43 eV and work of separation 1.67 J/m², with a bare ionisation energy of 7.93 eV for BiVO₄ and O–Bi nearest across (its joined cell's furthest atom, of O, moved 0.60 Å)", "in the same DFT with BiVO₄ ending in another arrangement of the same planes and LaAlO₃ ending in Al₄O₇, La₄O₄ at 1.9 Å, which ranks 0.13 J/m² behind: valence offset +0.34 eV, conduction offset +2.07 eV, dipole −0.51 eV and work of separation 1.55 J/m², with a bare ionisation energy of 7.93 eV for BiVO₄, a bare ionisation energy of 7.08 eV for LaAlO₃ and Al–O nearest across (its joined cell's furthest atom, of O, moved 0.77 Å)", "another pair of endings ties with the first, in this ranking or in the potential's alone, so its values could have come first"], "bonding": "shortest distance across 2.10 Å (O–Bi, the film's atom first); contacts within 1.17 times their covalent radii and 0.7 Å of both atoms' shortest: O–Bi 1.9 per nm² at 2.10 Å, O–V 1.9 per nm² at 2.17 Å, La–O 11.5 per nm² at 2.59–2.92 Å", "structure": {"cell_A": [[-5.109, 5.118, 0.0], [-5.112, -5.118, 0.0], [0.0, 0.0, 56.0]], "symbols": "O O Bi V O O O O V Bi O O O O Bi V O O O O V Bi O O O O Bi V O O O O V Bi O O O O Bi V O O O O V Bi O O O O Bi V O O O O V Bi O O O O Bi V O O O O V Bi O O O O Bi V O O O O V Bi O O O O Bi V O O O O V Bi O O Al O O Al O O Al O O Al O La O La O La O La O Al O O Al O O Al O O Al O O La O La O La O La O Al O O Al O O Al O O Al O O La O La O La O La O Al O O Al O O Al O O Al O O La O La O La O La O Al O O Al O O Al O O Al O O La O La O La O La O O", "substrate_atoms": 96, "positions_from_the_learned_potential_A": [[-3.09, 1.14, 7.04], [-4.59, 3.98, 7.05], [-6.38, -2.56, 8.02], [-3.83, 0.0, 7.98], [-5.15, 0.83, 8.89], [-7.62, -0.83, 8.87], [-2.53, 1.8, 9.83], [-5.13, 3.32, 9.82], [-3.83, 2.56, 10.73], [-6.39, -0.0, 10.73], [-4.52, 1.33, 11.67], [-8.26, -1.32, 11.67], [-5.68, -1.29, 12.77], [-1.99, 1.29, 12.77], [-3.83, 0.0, 13.69], [-6.39, -2.56, 13.7], [-7.67, -1.84, 14.61], [-5.11, -3.28, 14.61], [-5.11, -0.72, 15.65], [-2.55, 0.72, 15.65], [-6.39, -0.0, 16.57], [-3.83, 2.56, 16.57], [-7.1, -1.27, 17.49], [-5.68, -3.85, 17.49], [-3.12, 1.27, 18.56], [-4.54, 3.85, 18.56], [-6.39, -2.56, 19.47], [-3.83, 0.0, 19.48], [-5.11, 0.72, 20.39], [-7.67, -0.72, 20.39], [-2.55, 1.84, 21.43], [-5.11, 3.28, 21.43], [-3.83, 2.56, 22.35], [-6.39, -0.0, 22.35], [-4.55, 1.29, 23.27], [-8.23, -1.29, 23.27], [-5.7, -1.31, 24.36], [-2.0, 1.31, 24.34], [-3.88, -0.03, 25.21], [-6.4, -2.58, 25.28], [-7.7, -1.88, 26.21], [-5.13, -3.34, 26.16], [-5.14, -0.81, 27.13], [-2.59, 0.7, 27.19], [-6.35, -0.01, 28.27], [-3.84, 2.59, 27.95], [-7.55, -0.94, 29.19], [-5.79, -3.78, 29.01], [-8.2, 1.14, 7.04], [-4.6, -1.14, 7.05], [-6.38, 2.56, 8.02], [-8.95, 0.0, 7.98], [-5.15, -4.29, 8.89], [-2.51, -0.83, 8.87], [-7.64, 1.8, 9.83], [-5.13, -1.8, 9.82], [-3.83, -2.56, 10.73], [-1.28, -0.0, 10.73], [-4.52, -3.79, 11.67], [-3.15, -1.32, 11.67], [-5.67, 3.83, 12.77], [-7.1, 1.29, 12.77], [-8.94, 0.0, 13.69], [-6.39, 2.56, 13.7], [-2.56, -1.84, 14.61], [-5.11, 1.84, 14.61], [-5.11, 4.39, 15.65], [-7.66, 0.72, 15.65], [-1.28, -0.0, 16.57], [-3.83, -2.56, 16.57], [-1.99, -1.27, 17.49], [-5.67, 1.27, 17.49], [-8.23, 1.27, 18.56], [-4.55, -1.27, 18.56], [-6.39, 2.56, 19.47], [-8.94, 0.0, 19.48], [-5.11, -4.39, 20.39], [-2.56, -0.72, 20.39], [-7.67, 1.84, 21.43], [-5.11, -1.84, 21.43], [-3.83, -2.56, 22.35], [-1.28, -0.0, 22.35], [-4.55, -3.83, 23.27], [-3.12, -1.29, 23.27], [-5.68, 3.85, 24.38], [-7.09, 1.32, 24.36], [-8.88, 0.06, 25.22], [-6.37, 2.58, 25.28], [-2.51, -1.81, 26.2], [-5.02, 1.88, 26.16], [-5.06, 4.37, 27.34], [-7.4, 0.64, 27.13], [-1.31, 0.03, 28.12], [-3.98, -2.36, 28.16], [-2.07, -1.08, 29.17], [-5.75, 1.41, 29.04], [-3.6, 2.49, 48.87], [-7.26, -1.39, 48.95], [-4.9, 3.79, 48.91], [-1.08, -0.03, 48.87], [-4.96, -3.7, 48.96], [-2.34, 1.23, 48.72], [-6.26, 0.04, 48.8], [-4.83, 1.03, 48.96], [-7.45, 1.23, 48.67], [-3.54, -2.7, 48.79], [-2.54, -1.27, 48.96], [-8.76, -0.07, 46.97], [-3.67, 2.55, 46.95], [-6.23, -2.66, 46.96], [-1.02, -0.1, 46.95], [-6.15, 2.53, 46.97], [-6.06, -0.17, 46.97], [-3.57, 0.0, 46.96], [-3.74, -2.49, 46.97], [-3.63, 2.51, 44.98], [-7.46, -1.33, 45.0], [-4.89, 3.79, 44.95], [-1.06, -0.06, 44.98], [-4.9, -3.9, 45.0], [-2.35, 1.22, 45.03], [-6.16, -0.06, 45.01], [-4.91, 1.24, 45.0], [-7.46, 1.22, 45.1], [-3.63, -2.6, 45.01], [-2.33, -1.34, 45.0], [-4.89, -1.33, 44.91], [-8.73, -0.05, 43.06], [-3.62, 2.51, 43.06], [-6.18, -2.61, 43.06], [-1.07, -0.05, 43.06], [-6.18, 2.51, 43.06], [-6.18, -0.05, 43.06], [-3.62, -0.05, 43.06], [-3.62, -2.61, 43.06], [-3.62, 2.51, 41.11], [-7.45, -1.33, 41.11], [-4.9, 3.79, 41.11], [-1.07, -0.05, 41.11], [-4.9, -3.89, 41.11], [-2.34, 1.23, 41.11], [-6.18, -0.05, 41.11], [-4.9, 1.23, 41.11], [-7.45, 1.23, 41.11], [-3.62, -2.61, 41.11], [-2.34, -1.33, 41.11], [-4.9, -1.33, 41.11], [-8.73, -0.05, 39.16], [-3.62, 2.51, 39.16], [-6.18, -2.61, 39.16], [-1.07, -0.05, 39.16], [-6.18, 2.51, 39.16], [-6.18, -0.05, 39.16], [-3.62, -0.05, 39.16], [-3.62, -2.61, 39.16], [-3.62, 2.51, 37.2], [-7.45, -1.33, 37.2], [-4.9, 3.79, 37.2], [-1.07, -0.05, 37.2], [-4.9, -3.89, 37.2], [-2.34, 1.23, 37.2], [-6.18, -0.05, 37.2], [-4.9, 1.23, 37.2], [-7.45, 1.23, 37.2], [-3.62, -2.61, 37.2], [-2.34, -1.33, 37.2], [-4.9, -1.33, 37.2], [-8.73, -0.05, 35.25], [-3.63, 2.52, 35.26], [-6.18, -2.62, 35.22], [-1.08, -0.08, 35.25], [-6.17, 2.52, 35.25], [-6.16, -0.1, 35.25], [-3.61, -0.04, 35.25], [-3.65, -2.56, 35.26], [-3.63, 2.48, 33.28], [-7.66, -1.16, 33.29], [-5.08, 3.6, 33.26], [-1.08, -0.03, 33.25], [-4.71, -4.08, 33.39], [-2.17, 1.42, 33.34], [-6.19, -0.04, 33.29], [-4.71, 1.04, 33.33], [-7.29, 1.42, 33.44], [-3.63, -2.62, 33.28], [-2.54, -1.16, 33.24], [-5.08, -1.52, 33.17], [-8.77, -0.08, 31.39], [-3.64, 2.43, 31.24], [-6.23, -2.51, 31.17], [-1.03, 0.02, 31.38], [-6.23, 2.49, 31.32], [-6.29, 0.1, 31.45], [-3.67, -0.08, 31.29], [-3.54, -2.8, 31.31], [-4.93, -1.16, 29.61]], "relaxed_positions_A": [[-3.09, 1.14, 7.04], [-4.59, 3.98, 7.05], [-6.38, -2.56, 8.02], [-3.83, 0.0, 7.98], [-5.15, 0.83, 8.89], [-7.62, -0.83, 8.87], [-2.53, 1.8, 9.83], [-5.13, 3.32, 9.82], [-3.83, 2.56, 10.73], [-6.39, -0.0, 10.73], [-4.52, 1.33, 11.67], [-8.26, -1.32, 11.67], [-5.68, -1.29, 12.77], [-1.99, 1.29, 12.77], [-3.83, 0.0, 13.69], [-6.39, -2.56, 13.7], [-7.67, -1.84, 14.61], [-5.11, -3.28, 14.61], [-5.11, -0.72, 15.65], [-2.55, 0.72, 15.65], [-6.39, 0.0, 16.57], [-3.83, 2.56, 16.57], [-7.1, -1.27, 17.49], [-5.68, -3.85, 17.49], [-3.12, 1.27, 18.56], [-4.54, 3.85, 18.56], [-6.39, -2.56, 19.47], [-3.83, 0.0, 19.48], [-5.11, 0.72, 20.39], [-7.67, -0.72, 20.39], [-2.55, 1.84, 21.43], [-5.11, 3.28, 21.43], [-3.83, 2.56, 22.35], [-6.39, 0.0, 22.35], [-4.55, 1.29, 23.27], [-8.23, -1.29, 23.27], [-5.7, -1.31, 24.34], [-1.98, 1.31, 24.32], [-3.88, -0.04, 25.26], [-6.38, -2.6, 25.27], [-7.68, -1.9, 26.2], [-5.11, -3.35, 26.16], [-5.1, -0.8, 27.13], [-2.57, 0.71, 27.15], [-6.34, -0.01, 28.28], [-3.82, 2.6, 27.97], [-7.58, -0.92, 29.16], [-5.81, -3.78, 29.01], [-8.2, 1.14, 7.04], [-4.6, -1.14, 7.05], [-6.38, 2.56, 8.02], [-8.95, 0.0, 7.98], [-5.15, -4.29, 8.89], [-2.51, -0.83, 8.87], [-7.64, 1.8, 9.83], [-5.13, -1.8, 9.82], [-3.83, -2.56, 10.73], [-1.28, -0.0, 10.73], [-4.52, -3.79, 11.67], [-3.15, -1.32, 11.67], [-5.67, 3.83, 12.77], [-7.1, 1.29, 12.77], [-8.94, 0.0, 13.69], [-6.39, 2.56, 13.7], [-2.56, -1.84, 14.61], [-5.11, 1.84, 14.61], [-5.11, 4.39, 15.65], [-7.66, 0.72, 15.65], [-1.28, 0.0, 16.57], [-3.83, -2.56, 16.57], [-1.99, -1.27, 17.49], [-5.67, 1.27, 17.49], [-8.23, 1.27, 18.56], [-4.55, -1.27, 18.56], [-6.39, 2.56, 19.47], [-8.94, 0.0, 19.48], [-5.11, -4.39, 20.39], [-2.56, -0.72, 20.39], [-7.67, 1.84, 21.43], [-5.11, -1.84, 21.43], [-3.83, -2.56, 22.35], [-1.28, 0.0, 22.35], [-4.55, -3.83, 23.27], [-3.12, -1.29, 23.27], [-5.68, 3.84, 24.35], [-7.09, 1.31, 24.34], [-8.83, 0.06, 25.28], [-6.36, 2.58, 25.27], [-2.49, -1.82, 26.2], [-5.01, 1.89, 26.15], [-5.03, 4.37, 27.35], [-7.37, 0.62, 27.09], [-1.31, 0.03, 28.1], [-3.97, -2.35, 28.21], [-2.09, -1.07, 29.14], [-5.77, 1.43, 29.02], [-3.64, 2.51, 48.91], [-7.3, -1.37, 48.99], [-4.94, 3.8, 48.94], [-1.12, -0.01, 48.91], [-5.0, -3.68, 48.99], [-2.38, 1.25, 48.76], [-6.3, 0.05, 48.83], [-4.87, 1.05, 48.99], [-7.49, 1.25, 48.7], [-3.57, -2.68, 48.83], [-2.58, -1.25, 48.99], [-8.79, -0.05, 47.0], [-3.71, 2.57, 46.98], [-6.27, -2.64, 46.99], [-1.05, -0.08, 46.98], [-6.19, 2.55, 47.0], [-6.09, -0.15, 47.0], [-3.61, 0.02, 46.99], [-3.78, -2.47, 47.0], [-3.66, 2.53, 45.02], [-7.49, -1.31, 45.04], [-4.93, 3.81, 44.99], [-1.09, -0.04, 45.02], [-4.93, -3.88, 45.04], [-2.38, 1.24, 45.06], [-6.2, -0.04, 45.04], [-4.94, 1.26, 45.04], [-7.49, 1.24, 45.13], [-3.67, -2.58, 45.04], [-2.37, -1.32, 45.04], [-4.93, -1.31, 44.94], [-8.77, -0.03, 43.1], [-3.66, 2.53, 43.1], [-6.21, -2.59, 43.1], [-1.1, -0.03, 43.1], [-6.21, 2.53, 43.1], [-6.21, -0.03, 43.1], [-3.66, -0.03, 43.1], [-3.66, -2.59, 43.1], [-3.66, 2.53, 41.14], [-7.49, -1.31, 41.14], [-4.93, 3.81, 41.14], [-1.1, -0.03, 41.14], [-4.94, -3.87, 41.14], [-2.38, 1.25, 41.14], [-6.21, -0.03, 41.14], [-4.94, 1.25, 41.14], [-7.49, 1.25, 41.14], [-3.66, -2.59, 41.14], [-2.38, -1.31, 41.14], [-4.94, -1.31, 41.14], [-8.77, -0.03, 39.19], [-3.66, 2.53, 39.19], [-6.21, -2.59, 39.19], [-1.1, -0.03, 39.19], [-6.21, 2.53, 39.19], [-6.21, -0.03, 39.19], [-3.66, -0.03, 39.19], [-3.66, -2.59, 39.19], [-3.66, 2.53, 37.24], [-7.49, -1.31, 37.24], [-4.93, 3.81, 37.24], [-1.1, -0.03, 37.24], [-4.94, -3.87, 37.24], [-2.38, 1.25, 37.24], [-6.21, -0.03, 37.24], [-4.94, 1.25, 37.24], [-7.49, 1.25, 37.24], [-3.66, -2.59, 37.24], [-2.38, -1.31, 37.24], [-4.94, -1.31, 37.24], [-8.77, -0.03, 35.3], [-3.67, 2.54, 35.27], [-6.21, -2.6, 35.27], [-1.12, -0.06, 35.26], [-6.21, 2.53, 35.3], [-6.2, -0.08, 35.26], [-3.65, -0.03, 35.3], [-3.69, -2.54, 35.27], [-3.66, 2.51, 33.31], [-7.7, -1.14, 33.29], [-5.12, 3.61, 33.25], [-1.12, -0.01, 33.26], [-4.75, -4.06, 33.38], [-2.2, 1.44, 33.33], [-6.23, -0.02, 33.3], [-4.75, 1.06, 33.33], [-7.32, 1.45, 33.43], [-3.67, -2.61, 33.3], [-2.58, -1.14, 33.24], [-5.12, -1.5, 33.17], [-8.8, -0.06, 31.4], [-3.68, 2.44, 31.22], [-6.26, -2.51, 31.22], [-1.08, 0.04, 31.38], [-6.27, 2.52, 31.35], [-6.33, 0.12, 31.45], [-3.71, -0.06, 31.33], [-3.6, -2.77, 31.28], [-4.99, -1.12, 29.57]], "largest_force_eV_per_A": 0.071}, "notes_on_the_results": {"known_limit": "Our DFT code often warns that a k-mesh, which is shifted off Γ, lacks the crystal's symmetry. For 107 bulk crystals with that warning, the HSE06 gaps were within 0.1 eV of VASP's. Its effect on the slabs is untested. C2/c BiVO₄'s gap here, which adds spin–orbit shifts from r²SCAN in VASP to HSE06's edges at a set of k-points, is probably wider than HSE06's own. ", "warnings": ["In the slab of LaAlO₃, the elements' potentials have shifted from the bulk's by amounts that differ by 0.38 eV, and their mean places its edges.", "LaAlO₃'s bare levels, and so the dipole, are those of its partly filled plane, and may be far from a real surface's. So may the line-up, where the crystals hardly bond."]}, "run_times": ["structure search with the learned potential PET-MAD and D3 (196 atoms): 1,141 s on 16 vCPUs (AMD EPYC).", "r²SCAN+rVV10 potentials and edges of a bulk crystal in our DFT code, 2 runs (5 to 12 atoms): 4 to 7 s each on 16 vCPUs (AMD EPYC).", "HSE06 band edges of a bulk crystal in our DFT code, 2 runs (5 to 12 atoms): 5 to 14 s each on 16 vCPUs (AMD EPYC).", "r²SCAN+rVV10 relaxation of a slab in our DFT code, 7 runs (96 to 196 atoms): 49 to 494 s each on 16 vCPUs (AMD EPYC, Intel Xeon).", "r²SCAN+rVV10 single point of a slab in our DFT code, 7 runs (96 to 196 atoms): 57 to 801 s each on 16 vCPUs (AMD EPYC, Intel Xeon)."]}